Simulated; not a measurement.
{"property": "nucleation of a metal on a surface: a small cluster, flat against heaped", "metal": "Bi", "atoms": 4, "substrate": "bare wurtzite ZnO(10-10)", "series": ["Bi clusters on bare wurtzite ZnO(10-10), by the number of atoms", "Clusters of 4 atoms on bare wurtzite ZnO(10-10), by the metal", "Clusters of 4 Bi atoms, by the substrate"], "slab": "The slab was cut from the bulk crystal, with 4 bilayers, of which the lowest 2 are held. Its back is bare and relaxed. Its cell has 128 atoms.", "method": "Plane-wave PAW DFT, with a dipole correction, a 2×2 k-mesh shifted off Γ and 0.03 eV of Gaussian smearing, from which the energies are extrapolated to none. r²SCAN+rVV10 (cutoff 570 eV) chose the structures. PBEsol (510 eV) and rev-vdW-DF2 (510 eV) relaxed those again wherever they give a value, with no wider search. All are on r²SCAN+rVV10's lattice. HSE06+D3(BJ) (510 eV) gives single points on r²SCAN+rVV10's structures. In the DFT code each final energy had a search for lower electronic states with collinear spins, which doesn't try every magnetic order. There is no spin–orbit, zero-point or thermal term, and no vibrations were calculated. The free atom is in each method's lowest state, which needn't be the real atom's.", "search": "The learned potentials PET-MAD-S v1.6.0 and PET-OMat-S v1.0.0 (with D3) and a third one relaxed 490 random, grown and altered starts, and any that split or came within 4.3 Å of its periodic image was dropped. r²SCAN+rVV10 at 450 eV on a 1×1 k-mesh shifted off Γ began to relax 17 of their low structures, and went on with 7, of which 2 had the full settings. A potential also chose some of the relaxations' steps, but every structure here ends on DFT's own forces (at most 0.06 eV/Å, or 0.08 in the other relaxed methods).", "definitions": "A cluster is heaped if an atom sits on top of others, or stands over 1.2 Å above one and clearly further from the slab, so an upright one counts. Any other is called flat, and can be tilted, puckered or even three-dimensional. Either may be a saddle. One under which a bond of the slab has parted counts apart, as reacted. Reactions, alloying and defects weren't searched for. But for their difference, the energies are of the lower of flat and heaped, and a positive binding is a gain.", "known_errors": "This method missed our own marks against measurements. In r²SCAN+rVV10, dimers' binding on metals had a median error of 47% (0.09 eV; always guessing the measured median gives 34%), too strong in 6 of 14, with the right sign in 10 of 11 changes over 0.1 eV. Lone atoms' binding, nearly all on metals, had a median error of 26% (0.53 eV; always guessing the measured median gives 15%), too strong in 21 of 26, with the right sign in 48 of 62 changes over 0.1 eV. Whether the flat cluster of six is the lower gave the observed wetting in 50 of 59 pairs, and wrongly said 'wets' in 9 and 'does not wet' in 0, while guessing that metals alone are wetted gets 50. No nitride, silica or passivated face was among these. A search of twice the effort from another seed, on 25 random pairs of this sort, ended over 0.1 eV lower for 8 of 129 structures and as much higher for 1 (by at most 1.2 eV, or 11% of that one's binding against free atoms). It found 6 forms that the first hadn't, and missed 3. With a denser mesh (and a metal one layer thicker) or a wider sheet, the binding per atom of 12 clusters of four against free atoms moved by at most 0.09 eV (2%). Heaped less flat moved by at most 0.11 eV (10% of its mean size), but for one case whose new search missed the lowest heap, by 2.0 eV.", "energies_eV": {"heaped less flat, for the whole cluster (positive if flat is lower)": {"r²SCAN+rVV10": 0.15, "PBEsol": -0.07, "rev-vdW-DF2": 0.13, "HSE06+D3(BJ)": 0.22}, "binding per atom, against lone adatoms": {"r²SCAN+rVV10": 0.9, "PBEsol": 1.12, "rev-vdW-DF2": 0.93, "HSE06+D3(BJ)": 1.0}, "binding of the last atom, against a lone adatom": {"r²SCAN+rVV10": 1.36, "PBEsol": 1.73, "rev-vdW-DF2": 1.38}, "binding per atom, against free atoms": {"r²SCAN+rVV10": 2.47, "PBEsol": 2.77, "rev-vdW-DF2": 2.7, "HSE06+D3(BJ)": 2.68}, "binding against two clusters, of 2 and 2 atoms": {"r²SCAN+rVV10": 1.03, "PBEsol": 1.11, "rev-vdW-DF2": 0.84, "HSE06+D3(BJ)": 1.23}}, "agreement_on_the_sign": {"heaped less flat, for the whole cluster (positive if flat is lower)": "the methods disagree", "binding per atom, against lone adatoms": "all 4 methods agree"}, "structures_in_r²SCAN+rVV10": {"surface_cell_ang": [[12.9, 0.0], [0.0, 10.39]], "flat": {"shape": "planar", "raised_atoms": 0, "distances_between_neighbours_ang": [3.04, 3.04, 3.12, 3.12, 3.23], "each_atom's_nearest_in_the_slab_ang": ["Zn 2.87, Zn 2.87", "O 2.17", "O 2.17", "Zn 2.82, Zn 2.82"], "heights_over_the_clean_slab's_highest_atom_but_H_ang": [2.37, 2.15, 2.15, 2.39], "largest_move_of_a_slab_atom_but_H_ang": 0.5, "bader_charge_e": 0.86, "atoms'_Hirshfeld_moments_muB": [0.0, 0.0, 0.0, 0.0], "moment_of_the_cell_muB": 0.0, "highest_filled_and_lowest_empty_level_on_the_mesh_from_the_vacuum_eV": [-4.87, -3.4], "binding_within_the_cluster_lifted_off_and_frozen_eV": 5.39, "binding_of_that_frozen_cluster_to_the_slab_eV": 4.49, "distance_to_its_periodic_image_ang": 5.2, "atoms_from_its_middle_ang": ["Bi 0.00 2.59 0.10", "Bi 1.62 0.02 -0.11", "Bi -1.62 0.02 -0.11", "Bi 0.00 -2.63 0.12"], "nearest_slab_atoms_ang": ["O -1.60 -0.27 -2.27", "O 1.60 -0.27 -2.27", "Zn 1.51 -2.34 -2.25", "Zn -1.51 -2.34 -2.25", "Zn 1.52 3.06 -2.28", "Zn -1.52 3.06 -2.28"]}, "heaped": {"shape": "three-dimensional", "raised_atoms": 1, "distances_between_neighbours_ang": [2.92, 2.97, 3.06, 3.06, 3.11, 3.11], "each_atom's_nearest_in_the_slab_ang": ["O 2.74, Zn 2.96", "Zn 3.03, Zn 3.04, O 3.13, O 3.14", "Zn 5.11", "O 2.74, Zn 2.96"], "heights_over_the_clean_slab's_highest_atom_but_H_ang": [2.3, 2.45, 4.79, 2.3], "largest_move_of_a_slab_atom_but_H_ang": 0.37, "bader_charge_e": 0.51, "atoms'_Hirshfeld_moments_muB": [0.0, 0.0, 0.0, 0.0], "moment_of_the_cell_muB": 0.0, "highest_filled_and_lowest_empty_level_on_the_mesh_from_the_vacuum_eV": [-5.14, -3.65], "binding_within_the_cluster_lifted_off_and_frozen_eV": 7.67, "binding_of_that_frozen_cluster_to_the_slab_eV": 2.05, "distance_to_its_periodic_image_ang": 7.8, "atoms_from_its_middle_ang": ["Bi -1.49 -0.93 -0.66", "Bi 0.00 1.80 -0.51", "Bi 0.00 0.06 1.83", "Bi 1.48 -0.93 -0.66"], "nearest_slab_atoms_ang": ["O 1.60 -2.40 -2.98", "O -1.62 -2.39 -2.97", "Zn -1.59 0.94 -2.95", "Zn 1.58 0.94 -2.95", "O 1.60 2.84 -3.00", "O -1.61 2.84 -2.99"]}}, "states_in_HSE06+D3(BJ)": {"flat": {"moment_of_the_cell_muB": 0.0, "highest_filled_and_lowest_empty_level_on_the_mesh_from_the_vacuum_eV": [-5.05, -3.02]}, "heaped": {"moment_of_the_cell_muB": 0.0, "highest_filled_and_lowest_empty_level_on_the_mesh_from_the_vacuum_eV": [-5.36, -3.22]}, "clean slab": {"band_edges_from_the_vacuum_on_a_2x2_mesh_through_Gamma_eV": [-6.7, -4.17]}, "D3's_part_of_heaped_less_flat_which_can_jump_with_coordination_eV": 0.34}, "lone_adatom": {"binding_against_the_free_atom_eV": {"r²SCAN+rVV10": 1.57, "PBEsol": 1.65, "rev-vdW-DF2": 1.77, "HSE06+D3(BJ)": 1.68}, "in_r²SCAN+rVV10": {"each_atom's_nearest_in_the_slab_ang": ["O 2.23"], "heights_over_the_clean_slab's_highest_atom_but_H_ang": [1.94], "largest_move_of_a_slab_atom_but_H_ang": 0.59, "bader_charge_e": 0.37, "atoms'_Hirshfeld_moments_muB": [0.9], "moment_of_the_cell_muB": 1.0, "highest_filled_and_lowest_empty_level_on_the_mesh_from_the_vacuum_eV": [-5.12, -3.93]}}, "free_atom's_unpaired_electrons": {"r²SCAN+rVV10": 3.0, "PBEsol": 3.0, "rev-vdW-DF2": 3.0, "HSE06+D3(BJ)": 3.0}, "clean_slab_in_r²SCAN+rVV10": {"band_edges_from_the_vacuum_on_a_2x2_mesh_through_Gamma_eV": [-5.91, -4.65]}, "other_runs": "Those of the lone adatom, the clean slab and the other references are in this pair's record of two atoms, and each smaller cluster's in its own.", "run_times": ["relaxations with a learned potential, and not DFT, 5 runs (132 atoms): 1 to 18 s each on one shared H100.", "search for a cluster's structures on the learned potential PET-MAD-S v1.6.0 (132 atoms): 807 s on 8 vCPUs (AMD EPYC).", "search for a cluster's structures on the learned potential PET-OMat-S v1.0.0 (132 atoms): 540 s on 8 vCPUs (AMD EPYC).", "r²SCAN+rVV10 points of a first look at a cluster, in the DFT code, 7 runs (132 atoms): 169 to 493 s each on 8 vCPUs (AMD EPYC, Intel Xeon).", "r²SCAN+rVV10 points of a first look at a cluster (first steps chosen on PET-MAD-S v1.6.0, corrected to them), in the DFT code, 7 runs (132 atoms): 174 to 477 s each on 8 vCPUs (AMD EPYC, Intel Xeon).", "r²SCAN+rVV10 points of a first look at a cluster (first steps chosen on PET-OMat-S v1.0.0, corrected to them), in the DFT code, 3 runs (132 atoms): 151 to 187 s each on 8 vCPUs (AMD EPYC).", "r²SCAN+rVV10 points that relax a cluster (first steps chosen on PET-OMat-S v1.0.0, corrected to them), in the DFT code, 2 runs (132 atoms): 50 to 52 s each on 8 vCPUs (AMD EPYC).", "r²SCAN+rVV10 points that relax a cluster (first steps chosen on PET-MAD-S v1.6.0, corrected to them), in the DFT code, 3 runs (132 atoms): 39 to 132 s each on 8 vCPUs (AMD EPYC).", "r²SCAN+rVV10 points that relax a cluster, in the DFT code, 2 runs (132 atoms): 42 to 51 s each on 8 vCPUs (AMD EPYC).", "r²SCAN+rVV10 points that relax a cluster, with the search for lower states (first steps chosen on PET-OMat-S v1.0.0, corrected to them), in the DFT code (132 atoms): 383 s on 16 vCPUs (AMD EPYC).", "r²SCAN+rVV10 points that relax a cluster, with the search for lower states (first steps chosen on PET-MAD-S v1.6.0, corrected to them), in the DFT code (132 atoms): 257 s on 16 vCPUs (AMD EPYC).", "PBEsol points that relax a cluster, with the search for lower states (first steps chosen on PET-OMat-S v1.0.0, corrected to them), in the DFT code (132 atoms): 137 s on 16 vCPUs (AMD EPYC).", "rev-vdW-DF2 points that relax a cluster, with the search for lower states (first steps chosen on PET-OMat-S v1.0.0, corrected to them), in the DFT code (132 atoms): 246 s on 16 vCPUs (Intel Xeon).", "HSE06+D3(BJ) single point of a cluster on its slab, with the search for lower states, in the DFT code, 2 runs (132 atoms): 1,714 to 2,396 s each on 32 vCPUs (AMD EPYC, Intel Xeon).", "r²SCAN+rVV10 single points of a cluster lifted off its slab, with the search for lower states, in the DFT code, 2 runs (4 atoms): 101 to 205 s each on 8 vCPUs (AMD EPYC 9755).", "PBEsol points that relax a cluster, with the search for lower states (first steps chosen on PET-MAD-S v1.6.0, corrected to them), in the DFT code (132 atoms): 193 s on 16 vCPUs (Intel Xeon).", "rev-vdW-DF2 points that relax a cluster, with the search for lower states (first steps chosen on PET-MAD-S v1.6.0, corrected to them), in the DFT code (132 atoms): 169 s on 16 vCPUs (AMD EPYC)."]}